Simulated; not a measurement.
{"property": "nucleation of a metal on a surface: a small cluster, flat against heaped", "metal": "Rh", "atoms": 5, "substrate": "θ-TaN(0001), with a full layer of NH in the places of the next N", "series": ["Rh clusters on θ-TaN(0001), with a full layer of NH in the places of the next N, by the number of atoms", "Clusters of 5 atoms on θ-TaN(0001), with a full layer of NH in the places of the next N, by the metal", "Clusters of 5 Rh atoms, by the substrate"], "slab": "The slab was cut from the bulk crystal, with 7 atomic layers, and Ta outermost on both sides before its top was covered. The lowest 3 are held at the bulk's places. Its cell has 108 atoms. θ-TaN has the structure of WC, and isn't the usual hexagonal phase, ε. Barrier films are mostly cubic or amorphous. The full, ordered layer is an idealised ending.", "method": "Plane-wave PAW DFT, with a dipole correction, a 3×3 k-mesh and 0.15 eV of Gaussian smearing, from which the energies are extrapolated to none. PBEsol (cutoff 510 eV) chose the structures. r²SCAN+rVV10 (510 eV) and RPBE (510 eV) relaxed those again wherever they give a value, with no wider search. All are on r²SCAN+rVV10's lattice. In the DFT code each final energy had a search for lower electronic states with collinear spins, which doesn't try every magnetic order. There is no spin–orbit, zero-point or thermal term, and no vibrations were calculated. The free atom is in each method's lowest state, which needn't be the real atom's.", "search": "The learned potentials PET-MAD-S v1.6.0 and PET-OMat-S v1.0.0 (with D3) and a third one relaxed 550 random, grown and altered starts, some of them as deep as the lone adatom, and any that split or came within 4.3 Å of its periodic image was dropped. PBEsol at 450 eV on a 2×2 k-mesh shifted off Γ began to relax 32 of their low structures, and went on with 13, of which 7 had the full settings. A potential also chose some of the relaxations' steps, but every structure here ends on DFT's own forces (at most 0.06 eV/Å, or 0.08 in the other relaxed methods).", "definitions": "A cluster is heaped if an atom sits on top of others, or stands over 1.2 Å above one and clearly further from the slab, so an upright one counts. Any other is called flat, and can be tilted, puckered or even three-dimensional. Either may be a saddle. One under which a bond of the slab has parted counts apart, as reacted. Reactions, alloying and defects weren't searched for. But for their difference, the energies are of the lower of flat and heaped, and a positive binding is a gain.", "known_errors": "This method missed our own marks against measurements. In r²SCAN+rVV10, dimers' binding on metals had a median error of 47% (0.09 eV; always guessing the measured median gives 34%), too strong in 6 of 14, with the right sign in 10 of 11 changes over 0.1 eV. Lone atoms' binding, nearly all on metals, had a median error of 26% (0.53 eV; always guessing the measured median gives 15%), too strong in 21 of 26, with the right sign in 48 of 62 changes over 0.1 eV. Whether the flat cluster of six is the lower gave the observed wetting in 50 of 59 pairs, and wrongly said 'wets' in 9 and 'does not wet' in 0, while guessing that metals alone are wetted gets 50. No nitride, silica or passivated face was among these. A search of twice the effort from another seed, on 25 random pairs of this sort, ended over 0.1 eV lower for 8 of 129 structures and as much higher for 1 (by at most 1.2 eV, or 11% of that one's binding against free atoms). It found 6 forms that the first hadn't, and missed 3. With a denser mesh (and a metal one layer thicker) or a wider sheet, the binding per atom of 12 clusters of four against free atoms moved by at most 0.09 eV (2%). Heaped less flat moved by at most 0.11 eV (10% of its mean size), but for one case whose new search missed the lowest heap, by 2.0 eV.", "doubts": ["Some of these results are doubtful; see the notes after them."], "energies_eV": {"heaped less flat, for the whole cluster (positive if flat is lower)": {"PBEsol": -2.87, "r²SCAN+rVV10": -2.54, "RPBE": -1.46}, "binding per atom, against lone adatoms": {"PBEsol": 1.36, "r²SCAN+rVV10": 1.41, "RPBE": 1.82}, "binding of the last atom, against a lone adatom": {"PBEsol": 2.41, "r²SCAN+rVV10": 2.38, "RPBE": 2.46}, "energy per atom over the bulk metal": {"PBEsol": 2.65, "r²SCAN+rVV10": 2.56, "RPBE": 2.25}, "binding per atom, against free atoms": {"PBEsol": 4.02, "r²SCAN+rVV10": 3.23, "RPBE": 2.74}, "binding against two clusters, of 3 and 2 atoms": {"PBEsol": 0.67}}, "agreement_on_the_sign": {"heaped less flat, for the whole cluster (positive if flat is lower)": "all 3 methods agree", "binding per atom, against lone adatoms": "all 3 methods agree"}, "reacted_over_the_lowest_intact_in_PBEsol_eV": -1.56, "structures_in_PBEsol": {"surface_cell_ang": [[10.15, 0.0], [-5.07, 8.79]], "flat": {"shape": "planar", "raised_atoms": 0, "distances_between_neighbours_ang": [2.32, 2.32, 2.34, 2.39, 2.4, 2.42], "each_atom's_nearest_in_the_slab_ang": ["H 2.12", "H 2.30, H 2.55", "H 2.20", "H 2.23", "H 2.13"], "heights_over_the_clean_slab's_highest_atom_but_H_ang": [3.13, 3.0, 2.98, 3.15, 3.07], "largest_move_of_a_slab_atom_but_H_ang": 0.05, "bader_charge_e": -0.3, "atoms'_Hirshfeld_moments_muB": [1.2, 1.1, 1.0, 1.2, 1.3], "moment_of_the_cell_muB": 6.4, "work_function_eV": 4.5, "binding_within_the_cluster_lifted_off_and_frozen_eV": 15.98, "binding_of_that_frozen_cluster_to_the_slab_eV": 1.26, "distance_to_its_periodic_image_ang": 5.6, "atoms_from_its_middle_ang": ["Rh 1.71 -1.29 0.07", "Rh 0.97 0.90 -0.07", "Rh -1.31 0.07 -0.09", "Rh -0.49 -2.09 0.08", "Rh -0.88 2.42 0.00"], "nearest_slab_atoms_ang": ["H 2.06 -1.40 -2.03", "H -0.36 2.80 -2.03", "H -0.35 0.03 -2.07", "H -0.32 -2.77 -2.03", "H 2.03 1.41 -2.04", "H -2.71 1.48 -2.05", "H -2.74 -1.41 -2.05", "N -0.35 2.94 -3.08", "N -0.35 0.02 -3.12", "N 2.19 -1.44 -3.08", "N -0.34 -2.90 -3.08", "N 2.19 1.49 -3.08"]}, "heaped": {"shape": "three-dimensional", "raised_atoms": 3, "distances_between_neighbours_ang": [2.35, 2.39, 2.39, 2.49, 2.5, 2.53, 2.53, 2.53], "each_atom's_nearest_in_the_slab_ang": ["H 2.82, H 2.88, H 3.06", "H 2.12, N 2.13, H 2.21, N 2.31, H 2.34, N 2.40", "H 2.12, N 2.13, H 2.21, N 2.32, H 2.34, N 2.40", "H 3.31", "H 2.82, H 2.88, H 3.06"], "heights_over_the_clean_slab's_highest_atom_but_H_ang": [3.29, 1.55, 1.55, 3.62, 3.29], "largest_move_of_a_slab_atom_but_H_ang": 0.07, "bader_charge_e": 0.26, "atoms'_Hirshfeld_moments_muB": [0.9, 0.2, 0.2, 0.8, 0.9], "moment_of_the_cell_muB": 3.0, "work_function_eV": 3.86, "binding_within_the_cluster_lifted_off_and_frozen_eV": 17.07, "binding_of_that_frozen_cluster_to_the_slab_eV": 3.05, "distance_to_its_periodic_image_ang": 7.4, "atoms_from_its_middle_ang": ["Rh 1.10 -1.17 0.63", "Rh -0.54 -1.27 -1.11", "Rh -0.54 1.27 -1.11", "Rh -1.11 0.00 0.96", "Rh 1.10 1.18 0.63"], "nearest_slab_atoms_ang": ["H -2.59 -1.47 -1.62", "H -2.59 1.48 -1.62", "N 0.31 0.00 -2.60", "H 0.48 -3.16 -1.61", "H 0.48 3.16 -1.61", "N -2.28 -1.47 -2.62", "N -2.28 1.47 -2.62", "H 1.21 0.00 -2.00", "N 0.28 -2.95 -2.61", "N 0.28 2.95 -2.61", "Ta -0.58 -1.47 -3.88", "Ta -0.58 1.47 -3.88", "H 2.77 -1.44 -1.62", "H 2.77 1.44 -1.62"]}, "reacted": {"shape": "three-dimensional", "distances_between_neighbours_ang": [2.45, 2.46, 2.46, 2.51, 2.52, 2.58, 2.59, 2.68], "each_atom's_nearest_in_the_slab_ang": ["N 1.99, N 2.15, N 2.24", "H 1.66", "H 1.81", "H 1.82, N 2.01, N 2.29", "H 1.71, N 1.92, N 2.15"], "heights_over_the_clean_slab's_highest_atom_but_H_ang": [1.29, 3.22, 3.1, 1.57, 1.42], "slab_bonds_parted": {"H–N": 2}, "largest_move_of_a_slab_atom_but_H_ang": 0.12, "bader_charge_e": 1.06, "atoms'_Hirshfeld_moments_muB": [0.0, 0.0, 0.0, 0.0, 0.0], "moment_of_the_cell_muB": 0.0, "work_function_eV": 4.04, "distance_to_its_periodic_image_ang": 6.5, "atoms_from_its_middle_ang": ["Rh 0.37 -1.47 -0.83", "Rh -1.23 -1.27 1.10", "Rh 0.78 0.13 0.98", "Rh -1.12 0.73 -0.55", "Rh 1.19 1.88 -0.70"], "nearest_slab_atoms_ang": ["H -2.30 -0.15 0.51", "H 2.08 1.36 0.67", "N 2.34 1.37 -2.15", "N -0.34 -0.18 -2.16", "N -0.22 2.79 -2.04", "N -0.28 -3.11 -2.07", "N 2.25 -1.61 -2.05", "N -2.79 1.25 -2.03", "H -0.62 -3.52 -1.18", "H -3.19 1.62 -1.15", "H 2.72 -1.50 -1.14", "H -0.59 3.46 -1.33", "H 2.27 4.24 -1.11", "H -2.72 -1.60 -1.11", "Ta 1.42 2.79 -3.36", "Ta -1.13 1.36 -3.33", "Ta -1.13 -1.63 -3.35", "N 2.30 4.29 -2.13", "Ta 1.41 -0.12 -3.33", "Ta 1.42 -3.08 -3.33", "N -2.83 -1.64 -2.13"]}}, "lone_adatom": {"binding_against_the_free_atom_eV": {"PBEsol": 2.66, "r²SCAN+rVV10": 1.82, "RPBE": 0.92}, "in_PBEsol": {"each_atom's_nearest_in_the_slab_ang": ["N 1.98, N 1.98, N 1.98"], "heights_over_the_clean_slab's_highest_atom_but_H_ang": [0.88], "largest_move_of_a_slab_atom_but_H_ang": 0.17, "bader_charge_e": 0.25, "atoms'_Hirshfeld_moments_muB": [0.0], "moment_of_the_cell_muB": 0.0, "work_function_eV": 2.9}}, "free_atom's_unpaired_electrons": {"PBEsol": 3.0, "r²SCAN+rVV10": 3.0, "RPBE": 3.0}, "bulk_metal_cohesive_energy_eV": {"PBEsol": 6.67, "r²SCAN+rVV10": 5.79, "RPBE": 4.99}, "clean_slab_in_PBEsol": {"work_function_eV": 2.85}, "other_runs": "Those of the lone adatom, the clean slab and the other references are in this pair's record of two atoms, and each smaller cluster's in its own.", "notes_on_the_results": {"doubts": ["The flat cluster rests on top of the surface's caps, 1.4 Å higher than the foot of the heaped one, which reaches between them, so heaped less flat isn't a preference of shape. Starts at the lone adatom's depth left no lower intact flat one, though a flat one between them may have been missed.", "The lone adatom is only metastable. A separate search found one that stretches or opens a bond of the surface, and is more strongly bound by 1.13 eV in r²SCAN+rVV10 (38% of its binding) and 1.36 eV in RPBE (60% of its binding).", "With 2, 4 and 5 Rh a reacted structure lies lower in PBEsol, so the intact ones that the energies use are only metastable.", "The program questioned the state or energy of the lone adatom in r²SCAN+rVV10 (lower_energy_magnetic_state), the flat cluster of 4 in r²SCAN+rVV10 (lower_energy_magnetic_state, unconfirmed_state), the heaped cluster of 4 in r²SCAN+rVV10 (lower_energy_magnetic_state, unfinished_search), the flat cluster in r²SCAN+rVV10 (lower_energy_magnetic_state), the heaped cluster in r²SCAN+rVV10 (lower_energy_magnetic_state, unconfirmed_state) and the clean slab in r²SCAN+rVV10 (lower_energy_magnetic_state).", "The clean slab is magnetic in r²SCAN+rVV10, which may be an artefact, and the energies there include whatever of that magnetism the metal quenches."]}, "run_times": ["relaxations with a learned potential, and not DFT, 4 runs (113 atoms): 1 to 35 s each on one shared H100.", "search for a cluster's structures on the learned potential PET-MAD-S v1.6.0 (113 atoms): 720 s on 8 vCPUs (AMD EPYC).", "search for a cluster's structures on the learned potential PET-OMat-S v1.0.0 (113 atoms): 720 s on 8 vCPUs (AMD EPYC).", "PBEsol points of a first look at a cluster (first steps chosen on PET-MAD-S v1.6.0, corrected to them), in the DFT code, 9 runs (113 atoms): 159 to 321 s each on 16 vCPUs (AMD EPYC, Intel Xeon).", "PBEsol points of a first look at a cluster (first steps chosen on PET-OMat-S v1.0.0, corrected to them), in the DFT code, 7 runs (113 atoms): 110 to 320 s each on 16 vCPUs (AMD EPYC, Intel Xeon).", "PBEsol points of a first look at a cluster, in the DFT code, 4 runs (113 atoms): 97 to 215 s each on 16 vCPUs (AMD EPYC).", "PBEsol points that relax a cluster (first steps chosen on PET-MAD-S v1.6.0, corrected to them), in the DFT code, 2 runs (113 atoms): 126 to 1,321 s each on 16 vCPUs (Intel Xeon).", "PBEsol points that relax a cluster (first steps chosen on PET-OMat-S v1.0.0, corrected to them), in the DFT code (113 atoms): 362 s on 16 vCPUs (Intel Xeon).", "PBEsol points that relax a cluster, in the DFT code (113 atoms): 572 s on 16 vCPUs (Intel Xeon).", "PBEsol points that relax a cluster, with the search for lower states (first steps chosen on PET-MAD-S v1.6.0, corrected to them), in the DFT code, 3 runs (113 atoms): 421 to 1,778 s each on 32 vCPUs (AMD EPYC).", "PBEsol points that relax a cluster, with the search for lower states, in the DFT code (113 atoms): 606 s on 32 vCPUs (AMD EPYC).", "search for a cluster's structures at the lone adatom's depth, on the learned potential PET-MAD-S v1.6.0, 3 runs (113 atoms): 109 to 232 s each on 16 vCPUs (Intel Xeon).", "search for a cluster's structures at the lone adatom's depth, on the learned potential PET-OMat-S v1.0.0, 3 runs (113 atoms): 102 to 212 s each on 16 vCPUs (AMD EPYC, Intel Xeon).", "PBEsol points that relax a cluster (first steps chosen on PET-OMat-S v1.0.0, corrected to them), in the DFT code (113 atoms): 102 s on 8 vCPUs (Intel Xeon).", "PBEsol points that relax a cluster (first steps chosen on PET-MAD-S v1.6.0, corrected to them), in the DFT code (113 atoms): 285 s on 8 vCPUs (AMD EPYC).", "PBEsol points that relax a cluster, with the search for lower states (first steps chosen on PET-OMat-S v1.0.0, corrected to them), in the DFT code (113 atoms): 1,238 s on 32 vCPUs (Intel Xeon).", "PBEsol points of a first look at a cluster (first steps chosen on PET-MAD-S v1.6.0, corrected to them), in the DFT code, 6 runs (113 atoms): 24 to 67 s each on one H100.", "PBEsol points of a first look at a cluster (first steps chosen on PET-OMat-S v1.0.0, corrected to them), in the DFT code, 6 runs (113 atoms): 18 to 31 s each on one H100.", "PBEsol points that relax a cluster (first steps chosen on PET-MAD-S v1.6.0, corrected to them), in the DFT code, 2 runs (113 atoms): 30 to 43 s each on one H100.", "PBEsol points that relax a cluster (first steps chosen on PET-OMat-S v1.0.0, corrected to them), in the DFT code (113 atoms): 32 s on one H100.", "PBEsol points that relax a cluster, with the search for lower states (first steps chosen on PET-MAD-S v1.6.0, corrected to them), in the DFT code, 2 runs (113 atoms): 61 to 129 s each on one H100.", "r²SCAN+rVV10 points that relax a cluster, with the search for lower states (first steps chosen on PET-MAD-S v1.6.0, corrected to them), in the DFT code, 2 runs (113 atoms): 1,856 to 3,313 s each on 32 vCPUs (AMD EPYC).", "RPBE points that relax a cluster, with the search for lower states (first steps chosen on PET-MAD-S v1.6.0, corrected to them), in the DFT code, 2 runs (113 atoms): 1,083 to 1,169 s each on 32 vCPUs (AMD EPYC, Intel Xeon).", "PBEsol single points of a cluster lifted off its slab, with the search for lower states, in the DFT code, 2 runs (5 atoms): 74 to 83 s each on 8 vCPUs (Intel Xeon)."]}